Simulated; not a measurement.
{"reaction": "HCl + SiF(OSiH3)3 → HF + SiCl(OSiH3)3", "site": "SiF(OSiH3)3 stands for a fluoride. The surface is silica.", "what": "Exchange. It breaks H–Cl and Si–F, and makes H–F and Si–Cl.", "about": "In area-selective deposition, unwanted growth often starts at a few sites or flaws of the surface that should stay bare. This is one first reaction at such a site, of a precursor, a fragment of one, an inhibitor, a co-reactant or a by-product. The second reactant is a small molecule that stands for one site of a surface, and its other groups only cap the bonds that would go on into the solid. It's free in the gas, so it lacks the solid's stiffness, crowding and neighbouring sites, and a cap that bends round and binds can set a value or a trend. Each molecule is taken as a monomer, though some dimerise, as many of Al's do. The entropies and rates are those of two free molecules, so they don't give a chance of sticking to a surface. The reaction was listed by rule, so the same pair may react faster in another way, and its molecules may never have been made. A complex may be held by a cap, and needn't be the lowest. Formulas show which atoms were joined at the start, and no multiple bonds.", "method": {"program": "PySCF 2.15.1, in Gaussian basis sets with density fitting. Elements beyond Kr have scalar-relativistic core potentials, and lighter ones no relativity.", "search": "The learned potential OrbMol-v2 searched each molecule's shapes, conformers and spins. It sought the path from random guesses with the bonds half made, and by drawing the free molecules together, and followed each saddle down on both sides. Isomers of one complex are taken to interconvert freely.", "structures": "The lowest few forms of each molecule and the lowest path's saddles were relaxed in ωB97X-D3(BJ), in def2-TZVP with def2-SVP on C and H. So were that path's intermediates, and the reactants' complex and the deepest one where the potential binds them by over 34 kJ/mol, in one whole spin. That functional also gave the harmonic vibrations (by finite differences), the dipoles, the Mayer bond orders and the Hirshfeld charges, whose free atoms are spherical, spin-restricted Hartree–Fock ones.", "energies": "Single points on those structures in def2-TZVPD, with no counterpoise correction. ωB97M-V is the main method, and each molecule has the spin that is lowest in it. Open shells are unrestricted, and so is a singlet saddle, pair's complex or molecule with a partly filled d shell, where ωB97X-D3(BJ) finds that lower. Those states were tested for stability only in that functional, from which the others start. The d⁰ molecules of Cr, Ru and Os were tested too, unless a doubt says otherwise, but are taken as open shells only where all four functionals prefer that by 8 kJ/mol or more, since exact exchange favours it. Other singlet molecules are restricted and untested. r²SCAN has no exact exchange, and usually puts barriers too low. Spin–orbit coupling is left out, but for the levels of free O, OH and halogen atoms, which are from separate first-order PBE0 runs in our DFT code.", "CCSD(T)": "On restricted Hartree–Fock orbitals with a frozen core, in def2-TZVPP, plus MP2's change on going to def2-QZVPP. It isn't extrapolated to a complete basis. Transition metals' outer s and p shells, and the d shells of Ga to Br and In to I, are correlated in these valence bases with no counterpoise correction, which overbinds their saddles and complexes (by up to 26 kJ/mol, or 39%, in a few tests in MP2).", "thermal_terms": "Ideal gases at 1 bar, of rigid rotors with unscaled harmonic vibrations, each in one conformer. The entropy of modes under about 100 cm⁻¹ is damped by Grimme's formula. All the methods share these terms.", "rates": "Transition-state theory from the free reactants over each saddle, with Eckart's tunnelling. That is in series with their meeting, as hard spheres 5 Å across, and with the products' parting, by detailed balance with such a meeting (or for a single product, with its falling apart at kT/h). They're forward rates, in the limit of high pressure, with any complex in a steady state. An error of 10 kJ/mol changes one eightfold at 300 °C. The shared entropies' error can be tenfold too, and isn't in the spread."}, "known_errors": ["Against measurements on small molecules, ωB97M-V missed three of our five marks. Its reaction enthalpies are off by 7 kJ/mol on average (8%) in 27 cases with no transition metal, which passed, and by 20 (24%) in 14 with one, which missed. Its 16 rates of abstraction are off threefold on average, which passed. Its 12 other rates are off twentyfold, and their changes between like cases by 106%, which missed. The worst are its only two of transition metals: Ti(NMe2)4 with NH3 is ten million times too slow, for no known reason, and Fe(CO)4 with H2, which changes spin, 20,000 times too fast. Its 20 activation energies are off by 7 kJ/mol (42%), which missed. In that order CCSD(T), which lacks that Ti case, is off by 6%, 16%, elevenfold, eightfold and 21%. Four more cases have no calculated rate. Nearly all the rates are of silanes and germanes, and none is of Mo, W, Ru, Rh or Ir, nor of an exchange between centres, a silylation, an addition to an oxo or a transfer of O.", "In 47 random cases with a rate, most of them small, a separate search from other random starts gave one over ten times higher in 1 (2%), by 300,000 times, and over ten times lower in 2.", "DFT refines only the potential's lowest saddle for a stage, unless that fails. ", "No site's model was checked against a measurement on a surface. So a small difference between two sites may be chance."], "molecules": {"HCl": {"spin": "singlet", "reacting_bonds": ["H–Cl 1.28 Å, order 0.99"], "dipole_D": 1.26, "symmetry_number": 1}, "SiF(OSiH3)3": {"spin": "singlet", "reacting_bonds": ["Si–F 1.58 Å, order 1.22"], "charges_e": ["Si +0.63"], "dipole_D": 2.32, "symmetry_number": 3}, "HF": {"spin": "singlet", "reacting_bonds": ["H–F 0.93 Å, order 0.97"], "dipole_D": 1.9, "symmetry_number": 1}, "SiCl(OSiH3)3": {"spin": "singlet", "reacting_bonds": ["Si–Cl 2.06 Å, order 1.12"], "charges_e": ["Si +0.57"], "dipole_D": 0.12, "symmetry_number": 3}}, "reaction_enthalpy_at_298_K_kJ_mol": {"ωB97M-V": 52.6, "PW6B95-D3(BJ)": 53.3, "PBE0-D3(BJ)": 46.4, "r²SCAN-D4": 54.3, "CCSD(T)": 54.6, "range": "8.2 kJ/mol, 16% of their mean size", "signs": "agree"}, "of_which_zero_point_kJ_mol": 2.4, "reaction_entropy_at_298_K_J_mol_K": 7.0, "ωB97M-V_reaction_free_energy_at_1_bar_kJ_mol": {"100 °C": 50.4, "200 °C": 50.3, "300 °C": 50.2, "400 °C": 50.2}, "paths": [{"whole_spin": "singlet", "tries": 200, "path": "The lowest found. A lower one may exist.", "stages": [{"saddle_between": "the reactants' complex and the products' complex, by descents on the potential, whose saddle is like this one", "imaginary_mode_cm-1": "262i", "enthalpy_over_the_free_reactants_at_298_K_kJ_mol": {"ωB97M-V": 155.5, "PW6B95-D3(BJ)": 155.6, "PBE0-D3(BJ)": 150.1, "r²SCAN-D4": 148.8, "CCSD(T)": 171.8, "range": "23.0 kJ/mol, 15% of their mean size", "signs": "agree"}, "of_which_zero_point_kJ_mol": 7.8, "entropy_at_298_K_J_mol_K": -159.1, "parting": ["H–Cl 1.72 Å, order 0.31", "Si–F 1.94 Å, order 0.55"], "forming": ["H–F 1.02 Å, order 0.66", "Si–Cl 2.44 Å, order 0.62"], "charge_on_the_first_reactants_atoms_e": 0.01, "structure_Å": "Cl 0.00 0.00 0.00; H 0.69 -0.12 -1.57; F 0.35 -0.05 -2.53; Si -1.49 0.13 -1.93; O -1.75 0.67 -3.43; Si -2.79 1.81 -4.02; H -4.18 1.49 -3.63; H -2.42 3.15 -3.50; H -2.66 1.80 -5.49; O -1.92 -1.41 -1.84; Si -1.83 -2.69 -0.79; H -0.44 -3.19 -0.71; H -2.31 -2.28 0.55; H -2.71 -3.74 -1.35; O -2.39 1.18 -1.08; Si -2.73 1.65 0.47; H -4.03 2.36 0.40; H -2.84 0.47 1.36; H -1.68 2.57 0.96"}]}], "rates": {"°C": [100, 200, 300, 400], "log10_rate_constant_cm3_per_molecule_and_s": {"ωB97M-V": [-36.4, -31.6, -28.4, -26.1], "PW6B95-D3(BJ)": [-36.4, -31.6, -28.4, -26.1], "PBE0-D3(BJ)": [-35.7, -31.0, -27.9, -25.7], "r²SCAN-D4": [-35.5, -30.8, -27.8, -25.6], "CCSD(T)": [-38.7, -33.4, -29.9, -27.4], "range": [3.2, 2.6, 2.1, 1.8]}, "ωB97M-V_log10_chance_per_collision": [-27.0, -22.2, -19.1, -16.8], "ωB97M-V_limited_at_300_°C_by": "a saddle", "ωB97M-V_tunnelling_factor_at_the_highest_saddle": [1.0, 1.0, 1.0, 1.0]}, "run_times": ["search over shapes, conformers and spins, with the learned potential OrbMol-v2, 4 runs (2 to 17 atoms): 10 to 50 s each on 4 vCPUs (AMD EPYC, Intel Xeon).", "ωB97X-D3(BJ) relaxations and vibrations, and single points in four functionals, in PySCF, 2 runs (2 atoms): 8 to 10 s each on 4 vCPUs (AMD EPYC).", "ωB97X-D3(BJ) relaxations and vibrations, and single points in four functionals, in PySCF, 2 runs (17 atoms): 846 to 857 s each on 16 vCPUs (AMD EPYC).", "search for a reaction's path, with the learned potential OrbMol-v2, 2 runs (19 atoms): 811 to 888 s each on 16 vCPUs (AMD EPYC).", "ωB97X-D3(BJ) saddle search and vibrations, and single points in four functionals, in PySCF (19 atoms): 975 s on 16 vCPUs (AMD EPYC).", "CCSD(T) in a triple-zeta basis, and MP2 in that and a quadruple-zeta one, in PySCF, 3 runs (17 to 19 atoms): 2,468 to 6,438 s each on 32 vCPUs (AMD EPYC).", "CCSD(T) in a triple-zeta basis, and MP2 in that and a quadruple-zeta one, in PySCF, 2 runs (2 atoms): 4 s each on 4 vCPUs (AMD EPYC)."]}